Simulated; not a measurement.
{"material": "P6₃/mmc Ho(10-10) on C2/c LuNbO₄(010)", "family": "metals on semiconductors and insulators", "design": {"substrate": "LuNbO4", "film": "Ho", "fit": 1}, "method": "One abrupt interface between two stoichiometric slabs in vacuum, at 0 K, with the film strained to the substrate. The bulk runs that line the slabs up are on that build too, but HSE06's edges are from an earlier one, and keep the places that they have there against the middle of r²SCAN+rVV10's gap. Indices are on the axes of each space group's standard setting. Each crystal was relaxed beforehand in r²SCAN+rVV10 in VASP. The learned potential PET-MAD ranked its faces and endings, and with D3 chose the arrangement, and but for magnetic metals and some other magnets set the film's thinning and inner displacements and each slab's far face, which DFT holds as they are. On earlier builds of our DFT code (PAW, 480 eV, dipole correction), r²SCAN+rVV10 first relaxed up to 6 Å on each side of the interface, and the same atoms of each slab alone, for up to three pairs of endings. The values are those of the pair with the highest work of separation less the cost of its two cuts, which is the potential's less what the bare slabs gain in DFT. Band edges are those of the unstrained bulk crystals in HSE06, plus any spin–orbit shift, lined up by the atoms' potentials in each slab's middle, and followed to the interface along any field there. The spin–orbit shifts of LuNbO₄ are from r²SCAN in VASP.", "check_against_measurements": {"summary": "The barriers were compared with published measurements on 249 pairs, whatever face was measured and with a pair's two barriers related by its measured gap, and were 0.45 eV off for electrons and 0.53 for holes (root mean square), with the largest misses on wide gaps. Their differences between two substrates under one metal beat predicting none, though for electrons only narrowly without the gaps of over 5 eV, but those between two metals on one substrate didn't: they were 0.44 eV off against 0.38, though 70% of those measured at 0.2 eV or more had the right sign. The works were compared with those of 62 pairs, mostly from liquid drops on ceramics or glass and then raised by 28% (the median by which the solid metals' calculated surface energies exceed their liquids' measured surface tensions), and were 0.76 J/m² too high on average, most of all on nitrides, SiC and diamond, and their differences were worse than predicting none (1.04 against 0.54 J/m²). The dipole is unchecked. Where two metals' barriers were calculated to differ by 0.65 eV or more, the measured difference was typically a third of that, so a ranking of metals is the calculation's, and may not hold in real contacts. The 25 electron barriers that were calculated at 0.6 eV or less, with 1.5 eV or more for holes, were 0.5 eV too low on average. About a fifth of the library was added after this comparison: most of its magnets, ordered alloys and semimetals, every crystal of over 24 atoms, and those with Pr, Nd or a noble gas. Eleven electron barriers with those metals, seven of them Cr's, were then 0.77 eV off, or 0.43 without Cr on BN, which was 2.2 eV too low. Three more were stopped unfinished.", "properties": {"electron barrier": {"bar": "missed, with an error in a change of substrate of 0.63 eV, against a bar of 0.40 and 1.31 for predicting no change", "least_change_taken_as_resolved": "0.65 eV"}, "hole barrier": {"bar": "missed, with an error in a change of substrate of 0.80 eV, against a bar of 0.40 and 1.71 for predicting no change", "least_change_taken_as_resolved": "0.8 eV"}}, "failed": {"a barrier's change between two metals on one substrate": "an error of 0.44 eV, against a bar of 0.40 and 0.38 for predicting no change", "work of separation": "an error in a change of 1.04 J/m², against a bar of 0.45 and 0.54 for predicting no change"}}, "known_limit": "Against measurements of liquid metals on crystals with a gap, this method's works of separation did worse than predicting no change. They are those of ideal, clean faces, and can be many times the measured ones, above all on diamond, SiC and nitrides. Our DFT code often warns that a k-mesh, which is shifted off Γ, lacks the crystal's symmetry. For 107 bulk crystals with that warning, the HSE06 gaps were within 0.1 eV of VASP's. Its effect on the slabs is untested.", "warnings": ["Nothing tests how far the two crystals would react in time, or whether this interface could be grown. Other faces, endings or oxygen contents can give very different values."], "caution": "Some of these results are doubtful; see the notes after them.", "substrate": {"formula": "LuNbO4", "space_group": "C2/c", "lattice_lengths_A": null, "face": "(010)", "cells_in_the_ending": 1, "outer_planes_before_relaxing": "O₂, LuNb at 1.0 Å, O₂ at 1.9 Å, O₂ at 2.6 Å", "on_the_relaxed_bare_face": "each element's outermost atom lies at a depth of 0.0 Å for O, 1.0 Å for Lu and 1.0 Å for Nb", "hse06_gap_eV": 5.19, "r2scan_rvv10_gap_without_spin_orbit_coupling_eV": 4.09, "spin_orbit_coupling_included": true, "bare_ionisation_energy_eV": 8.68, "bare_electron_affinity_eV": 3.49}, "film": {"formula": "Ho", "space_group": "P6_3/mmc", "lattice_lengths_A": [3.595, 3.595, 5.544], "face": "(10-10)", "cells_in_the_ending": 1, "outer_planes_before_relaxing": "Ho, Ho at 1.0 Å", "note": "The lattice lengths are the unstrained crystal's, and the bare levels the strained film's.", "bare_work_function_eV": 3.52}, "fit": null, "values": {"electron_barrier_eV": 0.57, "hole_barrier_eV": 4.62, "work_of_separation_J_per_m2": 1.45, "shortest_distance_across_A": 2.25, "interface_dipole_eV": -0.54}, "standard_errors": {}, "definitions": {"electron_barrier_eV": "The substrate's conduction edge less the Fermi level.", "hole_barrier_eV": "The Fermi level less the substrate's valence edge.", "work_of_separation_J_per_m2": "The energy to part the interface into two relaxed slabs, with the film still strained.", "shortest_distance_across_A": "The shortest distance between an atom of the substrate and one of the film.", "interface_dipole_eV": "How far joining raises the film's levels against the substrate's, from where a common vacuum level puts them."}, "search": ["the learned potential PET-MAD, with D3's dispersion, relaxed 32 placings, and has a work of separation of 1.66 J/m² for this one", "LuNbO₄ ends, before relaxing and in one cell of its face, in O₂, LuNb at 1.0 Å, O₂ at 1.9 Å, O₂ at 2.6 Å", "Ho ends, before relaxing and in one cell of its face, in Ho, Ho at 1.0 Å", "the potential has no spin, and was given Y in place of Ho"], "other_endings": [], "bonding": "shortest distance across 2.25 Å (Ho–O, the film's atom first); contacts within 1.17 times their covalent radii and 0.7 Å of both atoms' shortest: Ho–O 23.2 per nm² at 2.25–2.69 Å, Ho–Nb 3.9 per nm² at 2.78–2.87 Å, Ho–Lu 3.9 per nm² at 2.90–2.95 Å", "structure": {"cell_A": [[-4.673, 5.151, 0.0], [-10.384, -5.151, 0.0], [0.0, 0.0, 46.08]], "symbols": "O O Lu Nb O O O O Nb Lu O O O O Lu Nb O O O O Nb Lu O O O O Lu Nb O O O O Nb Lu O O O O Lu Nb O O O O Nb Lu O O O O Lu Nb O O O O Nb Lu O O O O Lu Nb O O O O Nb Lu O O O O Lu Nb O O O O Nb Lu O O O O Lu Nb O O O O Nb Lu O O O O Lu Nb O O O O Nb Lu O O O O Lu Nb O O O O Nb Lu O O O O Lu Nb O O O O Nb Lu O O O O Lu Nb O O O O Nb Lu O O Ho Ho Ho Ho Ho Ho Ho Ho Ho Ho Ho Ho Ho Ho Ho Ho Ho Ho Ho Ho Ho Ho Ho Ho Ho Ho Ho Ho Ho Ho Ho Ho", "substrate_atoms": 144, "positions_from_the_learned_potential_A": [[-5.23, -1.09, 6.7], [-7.31, 1.11, 6.69], [-8.61, 2.58, 7.69], [-6.28, 0.01, 7.72], [-7.15, 3.91, 8.56], [-5.05, 1.25, 8.57], [-7.61, 1.31, 9.37], [-4.93, -1.31, 9.37], [-8.78, 0.0, 10.14], [-6.1, 2.58, 10.38], [-4.97, 0.86, 11.26], [-2.56, -0.86, 11.26], [-7.4, 1.71, 12.1], [-4.8, 3.44, 12.1], [-6.27, 0.0, 13.01], [-8.61, 2.58, 13.21], [-9.76, 1.28, 14.05], [-2.79, -1.28, 14.05], [-4.95, 3.87, 14.73], [-7.25, 1.28, 14.73], [-6.1, 2.58, 15.56], [-8.78, 0.0, 15.76], [-7.31, 3.44, 16.67], [-9.91, 1.71, 16.67], [-5.06, -0.87, 17.46], [-7.48, 0.87, 17.46], [-8.61, 2.58, 18.37], [-6.27, 0.0, 18.56], [-7.07, 3.86, 19.4], [-5.13, 1.29, 19.4], [-7.64, 1.29, 20.08], [-4.91, -1.29, 20.08], [-8.78, 0.0, 20.92], [-6.1, 2.58, 21.12], [-4.98, 0.87, 22.03], [-2.55, -0.87, 22.03], [-7.45, 1.69, 22.77], [-4.75, 3.46, 22.78], [-1.23, 0.01, 23.63], [-8.66, 2.52, 23.89], [-9.91, 1.34, 24.92], [-7.36, 3.76, 24.65], [-4.87, 3.87, 25.35], [-7.34, 1.29, 25.35], [-6.1, 2.58, 26.08], [-8.67, 0.14, 26.45], [-7.27, 3.83, 27.38], [-10.28, 1.09, 27.72], [-4.89, 4.06, 6.7], [-2.29, 1.11, 6.69], [-3.59, 2.58, 7.69], [-1.26, 0.01, 7.72], [-12.51, -1.24, 8.56], [-10.42, -3.9, 8.57], [-2.59, 1.31, 9.37], [-4.59, 3.85, 9.37], [-3.76, 0.0, 10.14], [-11.46, -2.57, 10.38], [-10.34, -4.29, 11.26], [-12.59, -0.86, 11.26], [-2.38, 1.71, 12.1], [-10.17, -1.71, 12.1], [-1.25, 0.0, 13.01], [-3.59, 2.58, 13.21], [-4.74, 1.28, 14.05], [-12.83, -1.28, 14.05], [-10.32, -1.28, 14.73], [-2.23, 1.28, 14.73], [-11.47, -2.58, 15.56], [-3.76, -0.0, 15.76], [-12.68, -1.71, 16.67], [-4.89, 1.71, 16.67], [-4.72, 4.28, 17.46], [-2.47, 0.87, 17.46], [-3.59, 2.58, 18.37], [-1.25, -0.0, 18.56], [-12.44, -1.29, 19.4], [-10.49, -3.86, 19.4], [-2.62, 1.29, 20.08], [-4.57, 3.86, 20.08], [-3.76, 0.0, 20.92], [-11.47, -2.58, 21.12], [-10.34, -4.28, 22.03], [-12.59, -0.87, 22.03], [-2.37, 1.74, 22.78], [-10.13, -1.71, 23.11], [-11.29, -0.0, 23.77], [-3.54, 2.63, 23.89], [-4.85, 1.39, 24.65], [-12.68, -1.33, 24.91], [-10.17, -1.36, 25.99], [-2.34, 1.3, 25.33], [-11.56, -2.69, 26.4], [-3.77, 0.0, 26.03], [-12.33, -1.08, 27.72], [-4.94, 1.34, 27.38], [-10.25, -1.09, 6.7], [-12.33, 1.11, 6.69], [-8.96, -2.57, 7.69], [-11.29, 0.01, 7.72], [-7.49, -1.24, 8.56], [-10.07, 1.25, 8.57], [-7.96, -3.84, 9.37], [-9.95, -1.31, 9.37], [-13.8, 0.0, 10.14], [-6.45, -2.57, 10.38], [-9.99, 0.86, 11.26], [-7.57, -0.86, 11.26], [-7.74, -3.44, 12.1], [-5.15, -1.71, 12.1], [-11.29, 0.0, 13.01], [-8.96, -2.58, 13.21], [-10.1, -3.87, 14.05], [-7.81, -1.28, 14.05], [-5.3, -1.28, 14.73], [-12.27, 1.28, 14.73], [-6.45, -2.58, 15.56], [-13.8, 0.0, 15.76], [-7.66, -1.71, 16.67], [-10.25, -3.44, 16.67], [-10.08, -0.87, 17.46], [-12.5, 0.87, 17.46], [-8.96, -2.58, 18.37], [-11.29, 0.0, 18.56], [-7.42, -1.29, 19.4], [-10.15, 1.29, 19.4], [-7.98, -3.86, 20.08], [-9.93, -1.29, 20.08], [-13.8, 0.0, 20.92], [-6.45, -2.58, 21.12], [-9.99, 0.87, 22.03], [-7.57, -0.87, 22.03], [-7.78, -3.44, 23.1], [-5.16, -1.74, 22.78], [-6.3, -0.01, 23.63], [-8.95, -2.57, 24.25], [-10.24, -3.83, 24.99], [-7.68, -1.31, 24.99], [-5.21, -1.29, 25.32], [-7.77, -3.77, 25.99], [-6.35, -2.45, 26.41], [-13.93, -0.12, 26.44], [-7.86, -1.59, 27.75], [-10.07, -3.55, 27.75], [-8.11, 0.67, 39.39], [-11.3, 0.03, 38.22], [-6.95, -0.62, 36.25], [-10.13, -1.26, 35.11], [-8.13, 0.65, 32.98], [-11.3, 0.02, 31.86], [-6.96, -0.7, 29.68], [-10.14, -1.3, 28.56], [-5.78, -1.91, 39.39], [-8.96, -2.55, 38.22], [-9.28, 1.96, 36.25], [-7.79, -3.84, 35.11], [-5.78, -1.92, 32.99], [-8.96, -2.56, 31.86], [-9.34, 1.91, 29.68], [-7.8, -3.83, 28.56], [-12.14, -3.19, 39.39], [-4.94, 1.31, 38.22], [-10.97, -4.48, 36.25], [-3.77, 0.02, 35.11], [-12.14, -3.19, 32.99], [-4.93, 1.3, 31.93], [-10.96, -4.43, 29.69], [-3.76, 0.01, 28.94], [-14.47, -0.62, 39.39], [-2.6, -1.26, 38.22], [-13.31, -1.9, 36.25], [-6.1, 2.6, 35.11], [-14.47, -0.61, 32.98], [-2.6, -1.27, 31.93], [-13.26, -1.89, 29.68], [-6.1, 2.58, 28.9]], "relaxed_positions_A": [[-5.23, -1.09, 6.7], [-7.31, 1.11, 6.69], [-8.61, 2.58, 7.69], [-6.28, 0.01, 7.72], [-7.15, 3.91, 8.56], [-5.05, 1.25, 8.57], [-7.61, 1.31, 9.37], [-4.93, -1.31, 9.37], [-8.78, 0.0, 10.14], [-6.1, 2.58, 10.38], [-4.97, 0.86, 11.26], [-2.56, -0.86, 11.26], [-7.4, 1.71, 12.1], [-4.8, 3.44, 12.1], [-6.27, 0.0, 13.01], [-8.61, 2.58, 13.21], [-9.76, 1.28, 14.05], [-2.79, -1.28, 14.05], [-4.95, 3.87, 14.73], [-7.25, 1.28, 14.73], [-6.1, 2.58, 15.56], [-8.78, 0.0, 15.76], [-7.31, 3.44, 16.67], [-9.91, 1.71, 16.67], [-5.06, -0.87, 17.46], [-7.48, 0.87, 17.46], [-8.61, 2.58, 18.37], [-6.27, 0.0, 18.56], [-7.07, 3.86, 19.4], [-5.13, 1.29, 19.4], [-7.64, 1.29, 20.08], [-4.91, -1.29, 20.08], [-8.78, 0.0, 20.92], [-6.1, 2.58, 21.12], [-4.98, 0.87, 22.03], [-2.55, -0.87, 22.03], [-7.43, 1.68, 22.74], [-4.78, 3.46, 22.74], [-1.24, 0.01, 23.67], [-8.62, 2.56, 23.86], [-9.85, 1.35, 24.8], [-7.42, 3.81, 24.64], [-4.91, 3.88, 25.32], [-7.29, 1.3, 25.32], [-6.08, 2.57, 26.16], [-8.67, 0.11, 26.29], [-7.24, 3.84, 27.42], [-10.25, 1.04, 27.55], [-4.89, 4.06, 6.7], [-2.29, 1.11, 6.69], [-3.59, 2.58, 7.69], [-1.26, 0.01, 7.72], [-12.51, -1.24, 8.56], [-10.42, -3.9, 8.57], [-2.59, 1.31, 9.37], [-4.59, 3.85, 9.37], [-3.76, 0.0, 10.14], [-11.46, -2.57, 10.38], [-10.34, -4.29, 11.26], [-12.59, -0.86, 11.26], [-2.38, 1.71, 12.1], [-10.17, -1.71, 12.1], [-1.25, 0.0, 13.01], [-3.59, 2.58, 13.21], [-4.74, 1.28, 14.05], [-12.83, -1.28, 14.05], [-10.32, -1.28, 14.73], [-2.23, 1.28, 14.73], [-11.47, -2.58, 15.56], [-3.76, 0.0, 15.76], [-12.68, -1.71, 16.67], [-4.89, 1.71, 16.67], [-4.72, 4.28, 17.46], [-2.47, 0.87, 17.46], [-3.59, 2.58, 18.37], [-1.25, 0.0, 18.56], [-12.44, -1.29, 19.4], [-10.49, -3.86, 19.4], [-2.62, 1.29, 20.08], [-4.57, 3.86, 20.08], [-3.76, 0.0, 20.92], [-11.47, -2.58, 21.12], [-10.34, -4.28, 22.03], [-12.59, -0.87, 22.03], [-2.37, 1.72, 22.76], [-10.16, -1.69, 22.95], [-11.29, 0.0, 23.79], [-3.57, 2.61, 23.87], [-4.78, 1.35, 24.66], [-12.73, -1.33, 24.81], [-10.19, -1.32, 25.75], [-2.26, 1.24, 25.36], [-11.59, -2.6, 26.36], [-3.75, 0.01, 26.1], [-12.31, -0.94, 27.56], [-5.0, 1.27, 27.43], [-10.25, -1.09, 6.7], [-12.33, 1.11, 6.69], [-8.96, -2.57, 7.69], [-11.29, 0.01, 7.72], [-7.49, -1.24, 8.56], [-10.07, 1.25, 8.57], [-7.96, -3.84, 9.37], [-9.95, -1.31, 9.37], [-13.8, 0.0, 10.14], [-6.45, -2.57, 10.38], [-9.99, 0.86, 11.26], [-7.57, -0.86, 11.26], [-7.74, -3.44, 12.1], [-5.15, -1.71, 12.1], [-11.29, 0.0, 13.01], [-8.96, -2.58, 13.21], [-10.1, -3.87, 14.05], [-7.81, -1.28, 14.05], [-5.3, -1.28, 14.73], [-12.27, 1.28, 14.73], [-6.45, -2.58, 15.56], [-13.8, 0.0, 15.76], [-7.66, -1.71, 16.67], [-10.25, -3.44, 16.67], [-10.08, -0.87, 17.46], [-12.5, 0.87, 17.46], [-8.96, -2.58, 18.37], [-11.29, 0.0, 18.56], [-7.42, -1.29, 19.4], [-10.15, 1.29, 19.4], [-7.98, -3.86, 20.08], [-9.93, -1.29, 20.08], [-13.8, 0.0, 20.92], [-6.45, -2.58, 21.12], [-9.99, 0.87, 22.03], [-7.57, -0.87, 22.03], [-7.74, -3.45, 22.96], [-5.16, -1.71, 22.76], [-6.28, -0.0, 23.67], [-8.95, -2.56, 24.07], [-10.16, -3.86, 24.79], [-7.73, -1.28, 24.82], [-5.24, -1.24, 25.36], [-7.72, -3.79, 25.77], [-6.36, -2.49, 26.35], [-13.93, -0.08, 26.29], [-7.9, -1.56, 27.55], [-10.03, -3.54, 27.54], [-8.12, 0.64, 39.04], [-11.3, -0.01, 37.87], [-6.95, -0.65, 35.9], [-10.13, -1.29, 34.76], [-8.13, 0.61, 32.68], [-11.31, 0.0, 31.64], [-6.99, -0.74, 29.46], [-10.13, -1.27, 28.44], [-5.78, -1.94, 39.04], [-8.96, -2.58, 37.87], [-9.29, 1.93, 35.9], [-7.79, -3.87, 34.76], [-5.8, -1.95, 32.65], [-8.98, -2.57, 31.64], [-9.38, 1.89, 29.45], [-7.8, -3.84, 28.44], [-12.14, -3.23, 39.04], [-4.94, 1.28, 37.87], [-10.97, -4.51, 35.9], [-3.77, -0.01, 34.76], [-12.14, -3.21, 32.63], [-4.94, 1.26, 31.82], [-10.96, -4.35, 29.41], [-3.79, -0.01, 29.0], [-14.48, -0.65, 39.04], [-2.6, -1.29, 37.87], [-13.31, -1.94, 35.9], [-6.11, 2.57, 34.76], [-14.48, -0.63, 32.64], [-2.6, -1.35, 31.82], [-13.23, -1.85, 29.41], [-6.11, 2.58, 28.95]], "largest_force_eV_per_A": 0.141}, "notes_on_the_results": {"warnings": ["Relaxation hadn't settled in the joined cell (0.14 eV/Å).", "The 4f electrons of Ho and Lu are held in the core, as for a trivalent atom. The earlier builds, which ran the first relaxations and any first HSE06 run, had pslibrary's PAW files with an added f projector that was set by agreement with VASP."], "why_null": "Values of lattice_lengths_A and fit that aren't known to be sound are left out."}, "run_times": ["structure search with the learned potential PET-MAD and D3 (176 atoms): 284 s on 16 vCPUs (AMD EPYC).", "r²SCAN+rVV10 potentials and edges of a bulk crystal in our DFT code (12 atoms): 8 s on 16 vCPUs (AMD EPYC).", "HSE06 band edges of a bulk crystal in our DFT code (12 atoms): 42 s on 16 vCPUs (AMD EPYC).", "r²SCAN+rVV10 relaxation of a slab in our DFT code, 4 runs (144 to 176 atoms): 721 to 13,234 s each on 16 vCPUs (AMD EPYC, Intel Xeon).", "r²SCAN+rVV10 single point of a slab in our DFT code (176 atoms): 3,113 s on 60 vCPUs (Intel Xeon).", "r²SCAN+rVV10 single point of a slab in our DFT code (144 atoms): 1,199 s on 16 vCPUs (Intel Xeon).", "r²SCAN+rVV10 relaxation of a slab in our DFT code (32 atoms): 78 s on 16 vCPUs (Intel Xeon).", "r²SCAN+rVV10 single point of a slab in our DFT code (32 atoms): 65 s on 16 vCPUs (Intel Xeon).", "r²SCAN+rVV10 single point of a slab in our DFT code, 2 runs (144 to 176 atoms): 438 to 600 s each on 32 vCPUs (AMD EPYC, Intel Xeon).", "r²SCAN+rVV10 single point of a slab in our DFT code (32 atoms): 49 s on 8 vCPUs (AMD EPYC).", "potentials and band edges of a bulk crystal in our DFT code, in r²SCAN+rVV10 (12 atoms): 10 s on 16 vCPUs (Intel Xeon).", "HSE06 band edges of LuNbO₄, at listed points and over the zone, in our DFT code (12 atoms): 13 s on 16 vCPUs (Intel Xeon)."]}